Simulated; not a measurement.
{"series": "Adsorption of aldehydes and ketones on amorphous Si₃N₄ with 4.3 NH₂ and 4.3 NH per nm²", "what_changes": "the groups on the carbonyl", "about": "These values are gathered from the members' own records, and the series may have further members that aren't given here. A pair of members is compared in the methods that have both. The methods disagree on it if two put it in opposite orders, each by more than any stated margin, and it's otherwise too close to tell if one is within that margin. Signs are counted likewise. A percentage is null where the mean size is within the margin. Agreement between methods doesn't show that they're right.", "quantities": [{"quantity": "adsorption energy, in eV", "methods_and_checks": ["Plane-wave PAW DFT, with one adsorbate in a periodic slab's cell. A learned potential proposed the poses, r²SCAN+rVV10 relaxed the best, and the other functionals took its lowest structure, which they relaxed again on metals and left as it was elsewhere, so another form may be lower in them. Each value is for the lowest structure found in which the adsorbate stays whole, counted from the clean slab and the free adsorbate, and is negative for binding. A member that reacted in every start, or in effect in its lowest structure, is missing. Reactions weren't searched for and no barrier was calculated, so a member with no remark on a lower product may be only metastable too. Members can also differ in their cell, as each one's coverage shows, and unlike surfaces in their slab's thickness and in how fully they're ended."], "members": [{"member": "MeCHO", "note": "0.9 per nm²; O bonded to the surface's Si at 1.76 Å; counted from a metastable form of the clean slab; the search also met a lower product of a reaction, at -1.61 eV in r²SCAN+rVV10; its class is unchecked against measurements", "r²SCAN+rVV10": -0.77, "rev-vdW-DF2": -0.67, "RPBE-D3": -0.45, "HSE06-D3": -0.79, "ωB97M-V": -0.77}, {"member": "butanal", "note": "0.9 per nm²; O bonded to the surface's Si at 1.76 Å; counted from a metastable form of the clean slab; the search also met a lower product of a reaction, at -1.65 eV in r²SCAN+rVV10; its class is unchecked against measurements", "r²SCAN+rVV10": -0.8, "rev-vdW-DF2": -0.69, "RPBE-D3": -0.47, "HSE06-D3": -0.83, "ωB97M-V": -0.81}, {"member": "benzaldehyde", "note": "0.9 per nm²; hydrogen-bonded; counted from a metastable form of the clean slab; the search also met a lower product of a reaction, at -1.45 eV in r²SCAN+rVV10; its class is unchecked against measurements", "r²SCAN+rVV10": -0.82, "rev-vdW-DF2": -0.71, "RPBE-D3": -0.79, "HSE06-D3": -0.87, "ωB97M-V": -0.86}], "agreement": {"margin": 0.05, "all methods": {"on_each_member's_sign": {"agree": 3, "disagree": 0}, "on_each_pair's_order": {"agree": 0, "disagree": 0, "too_close_to_tell": 3}}, "rev-vdW-DF2 against r²SCAN+rVV10": {"on_each_member's_sign": {"agree": 3, "disagree": 0}, "on_each_pair's_order": {"agree": 0, "disagree": 0, "too_close_to_tell": 3}, "mean_difference": 0.107, "mean_absolute_difference_as_percent_of_the_mean_size": 13.4, "mean_absolute_difference_in_changes_between_members_as_percent_of_their_mean_size": null}, "RPBE-D3 against r²SCAN+rVV10": {"on_each_member's_sign": {"agree": 3, "disagree": 0}, "on_each_pair's_order": {"agree": 0, "disagree": 0, "too_close_to_tell": 3}, "mean_difference": 0.227, "mean_absolute_difference_as_percent_of_the_mean_size": 28.5, "mean_absolute_difference_in_changes_between_members_as_percent_of_their_mean_size": null}, "HSE06-D3 against r²SCAN+rVV10": {"on_each_member's_sign": {"agree": 3, "disagree": 0}, "on_each_pair's_order": {"agree": 0, "disagree": 0, "too_close_to_tell": 3}, "mean_difference": -0.0333, "mean_absolute_difference_as_percent_of_the_mean_size": 4.2, "mean_absolute_difference_in_changes_between_members_as_percent_of_their_mean_size": null}, "ωB97M-V against r²SCAN+rVV10": {"on_each_member's_sign": {"agree": 3, "disagree": 0}, "on_each_pair's_order": {"agree": 0, "disagree": 0, "too_close_to_tell": 3}, "mean_difference": -0.0167, "mean_absolute_difference_as_percent_of_the_mean_size": 2.1, "mean_absolute_difference_in_changes_between_members_as_percent_of_their_mean_size": null}}}]}